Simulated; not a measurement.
{"formula": "La2Ni15Ag2", "space_group": "R-3m", "property": "magnetocrystalline anisotropy and orbital moments", "method": {"name": "r²SCAN with spin–orbit coupling, in the projected form, by second variation, summed by tetrahedra, without the spins' canting", "program": "dft", "known_error": "On 20 ferromagnetic metals in our tests, given their measured structures and orders, it had the measured easy direction for 16 and the anisotropy constant within a factor of two for 10, but another order can reverse its sign. r²SCAN has no unique form for spins that can tilt. On 60 random magnets with small cells, in the DFT code but with smearing, older PAW data and coarser k-meshes, the spin–orbit part in its multicollinear form, which we trust less, differed from the projected form's by a median of 21%, and had the other sign for 6."}, "notes": ["The anisotropy field is 2K/M, the magnetic hardness is √(K/μ₀M²), and the bound on the energy product is for a coercivity as large as that field.", "The anisotropy is for 0 K, and includes the dipolar energy. We haven't tested the orbital moments against measurements.", "An element's sites are numbered as they come in the structure.", "The remaining notes are on the crystal's structure and ground state.", "r²SCAN can give a metal moments that are too large, or that the real one lacks, and can choose the wrong order."], "structure": {"cell": {"a": 8.496, "c": 12.2}, "sites": [["La", "6c", 0, 0, 0.348], ["Ni", "9d", 0.5, 0, 0.5], ["Ni", "18f", 0.2967, 0, 0], ["Ni", "18h", 0.1677, 0.8323, 0.1772], ["Ag", "6c", 0, 0, 0.1041]], "relaxed_in": "r²SCAN", "starting_structure": "a guess, made by putting other elements into a known structure and scaling its cell"}, "values": {"anisotropy_constant_MJ_per_m3": 1.52, "anisotropy_energy_meV_per_magnetic_atom": 0.16, "easy_axis": "c", "direction_is_clear_of_the_k_point_error": true, "anisotropy_field_T": 12, "magnetic_hardness_parameter": 4.49, "bound_on_the_energy_product_kJ_per_m3": 19, "spin_magnetisation_T": 0.31, "orbital_moments_μB": {"spins along c": {"La": -0.011, "Ni1": 0.051, "Ni2": 0.05, "Ni3": 0.038}, "spins along a": {"La": -0.008, "Ni1": 0.039, "Ni2": 0.051, "Ni3": 0.037}}}, "ground_state": {"method": "r²SCAN", "program": "dft", "energy_above_hull_meV_per_atom": 84, "magnetic_order": "ferromagnetic"}, "notes_on_the_results": {"notes": ["Spin–orbit coupling is added to the collinear state by second variation. In r²SCAN the spin moments within atomic spheres are La −0.10, Ni1 0.54, Ni2 0.58, Ni3 0.51 μB.", "The easy axis is c. Spins at right angles to it, along a, cost 0.161 meV per magnetic atom more, so K = 1.52 MJ/m³, to within about 0.37 from the k-points and how they are summed.", "In meV per magnetic atom, the energy along a less that along c is made of +0.082 from spin–orbit coupling in second variation with smearing, +0.077 from removing the smearing and +0.001 from the dipolar fields between the atoms (without a sample's shape). Half the change in each element's spin–orbit energy is La +0.007, Ni +0.073, Ag +0.001. That splits what two elements cause together equally between them, and would add up to the first part if second order were exact. The shares leave out what removing the smearing adds, so they are at best a rough guide to which element causes the anisotropy.", "Orbital moments are means over a site's atoms, projected on orthogonalised (Löwdin) atomic orbitals, in second variation, and positive where parallel to the atom's spin.", "The dipolar part is summed over the spin density of the run without spin–orbit coupling. It leaves out each atom's field on itself, taking an atom to be all the points that lie nearest to it.", "In its projected form, r²SCAN sees the spin density only along the direction that is being tested, so a tilt of the spins away from that direction has no exchange field. Symmetry lets the spins cant when they lie along some of these directions. The projected form leaves out the energy of that canting, which can exceed the whole anisotropy, and reverse its sign.", "The finest k-mesh has 4,725 points. The directions' energies are summed on it by tetrahedra, which have no smearing but converge more slowly with the k-mesh. The density, the spin and orbital moments and the elements' shares have a Gaussian smearing of 0.1 eV. The PAW data and the cutoff, of 528 eV, are the defaults of the DFT code."]}, "run_times": {"this_property": ["r²SCAN single point (19 atoms, 175 k-points, spin-polarised): 37 s on 8 vCPUs (Intel Xeon).", "NumPy and SciPy, dipolar sum over the spin density: 7 s on 8 vCPUs (Intel Xeon).", "r²SCAN single point with force-theorem magnetic anisotropy, continued from the converged state, 2 runs (19 atoms, 175 k-points, spin-polarised): 4.5 min (1,400-point k-mesh for the non-self-consistent bands) and 12 min (4,725-point k-mesh for the non-self-consistent bands) on 8 vCPUs (Intel Xeon).", "Together these used 2.3 vCPU-hours."]}}